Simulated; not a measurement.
{"series": "The 180° wall on (010), with the tetragonal pattern kept and the polar layers in register, moving so that each oxygen stays within its own tetrahedron of cations, with F in place of O, with a charge of +1, at (0.25, 0.75, 0.25) of the non-polar parent's cell, in a supercell of 216 sites", "what_changes": "the crystal", "about": "These values are gathered from the members' own records, and the series may have further members that aren't given here. A pair of members is compared in the methods that have both. The methods disagree on it if two put it in opposite orders, each by more than any stated margin, and it's otherwise too close to tell if one is within that margin. Signs are counted likewise. A percentage is null where the mean size is within the margin. Agreement between methods doesn't show that they're right.", "quantities": [{"quantity": "the defect's binding energy to the wall, in eV", "methods_and_checks": ["Plane-wave PAW DFT at 0 K in the DFT code. The structures are r²SCAN+rVV10's, and the other methods are single points on those, scaled to their own lattices. No measured binding energy was found. In cells of 1.5 to 2.25 times the area, those of 54 cases in wurtzites changed on average by 7% of their mean size (one more took another form), three in PbTiO₃ by 27% and nine in HfO₂ by 23%."], "members": [{"member": "HfO₂", "r²SCAN+rVV10": -0.003, "r²SCAN": -0.002, "PBEsol": -0.003, "LDA": -0.003, "HSE06": 0.0}, {"member": "Hf₀.₅Zr₀.₅O₂ (ordered, in planes that alternate along c)", "r²SCAN+rVV10": 0.001, "r²SCAN": -0.003, "PBEsol": -0.002, "LDA": 0.007, "HSE06": -0.003}], "agreement": {"margin": 0.02, "all methods": {"on_each_member's_sign": {"agree": 0, "disagree": 0, "too_close_to_tell": 2}, "on_each_pair's_order": {"agree": 0, "disagree": 0, "too_close_to_tell": 1}}, "r²SCAN against r²SCAN+rVV10": {"on_each_member's_sign": {"agree": 0, "disagree": 0, "too_close_to_tell": 2}, "on_each_pair's_order": {"agree": 0, "disagree": 0, "too_close_to_tell": 1}, "mean_difference": -0.0015, "mean_absolute_difference_as_percent_of_the_mean_size": null, "mean_absolute_difference_in_changes_between_members_as_percent_of_their_mean_size": null}, "PBEsol against r²SCAN+rVV10": {"on_each_member's_sign": {"agree": 0, "disagree": 0, "too_close_to_tell": 2}, "on_each_pair's_order": {"agree": 0, "disagree": 0, "too_close_to_tell": 1}, "mean_difference": -0.0015, "mean_absolute_difference_as_percent_of_the_mean_size": null, "mean_absolute_difference_in_changes_between_members_as_percent_of_their_mean_size": null}, "LDA against r²SCAN+rVV10": {"on_each_member's_sign": {"agree": 0, "disagree": 0, "too_close_to_tell": 2}, "on_each_pair's_order": {"agree": 0, "disagree": 0, "too_close_to_tell": 1}, "mean_difference": 0.003, "mean_absolute_difference_as_percent_of_the_mean_size": null, "mean_absolute_difference_in_changes_between_members_as_percent_of_their_mean_size": null}, "HSE06 against r²SCAN+rVV10": {"on_each_member's_sign": {"agree": 0, "disagree": 0, "too_close_to_tell": 2}, "on_each_pair's_order": {"agree": 0, "disagree": 0, "too_close_to_tell": 1}, "mean_difference": -0.0005, "mean_absolute_difference_as_percent_of_the_mean_size": null, "mean_absolute_difference_in_changes_between_members_as_percent_of_their_mean_size": null}}}, {"quantity": "the barrier of the step through the defect, as the mean of its two directions, less the clean wall's, in eV", "methods_and_checks": ["Plane-wave PAW DFT at 0 K in the DFT code. The structures are r²SCAN+rVV10's, and the other methods are single points on those, scaled to their own lattices. These barriers are for a periodic cell, and none has been checked against a measurement. In AlN eight defects' effects on one changed by 100% of their mean size, on average, in a cell of twice the area."], "members": [{"member": "HfO₂", "note": "Switching carries the defect along, and a wall that leaves it behind wasn't calculated. The LDA's value may leave out a well halfway through the step.", "r²SCAN+rVV10": 0.033, "r²SCAN": 0.032, "PBEsol": 0.043, "LDA": 0.053, "HSE06": 0.044}, {"member": "Hf₀.₅Zr₀.₅O₂ (ordered, in planes that alternate along c)", "note": "Switching carries the defect along, and a wall that leaves it behind wasn't calculated. The LDA's value may leave out a well halfway through the step.", "r²SCAN+rVV10": 0.051, "r²SCAN": 0.053, "PBEsol": 0.058, "LDA": 0.065, "HSE06": 0.06}], "agreement": {"margin": 0.02, "all methods": {"on_each_member's_sign": {"agree": 2, "disagree": 0}, "on_each_pair's_order": {"agree": 0, "disagree": 0, "too_close_to_tell": 1}}, "r²SCAN against r²SCAN+rVV10": {"on_each_member's_sign": {"agree": 2, "disagree": 0}, "on_each_pair's_order": {"agree": 0, "disagree": 0, "too_close_to_tell": 1}, "mean_difference": 0.0005, "mean_absolute_difference_as_percent_of_the_mean_size": 3.6, "mean_absolute_difference_in_changes_between_members_as_percent_of_their_mean_size": null}, "PBEsol against r²SCAN+rVV10": {"on_each_member's_sign": {"agree": 2, "disagree": 0}, "on_each_pair's_order": {"agree": 0, "disagree": 0, "too_close_to_tell": 1}, "mean_difference": 0.0085, "mean_absolute_difference_as_percent_of_the_mean_size": 20.2, "mean_absolute_difference_in_changes_between_members_as_percent_of_their_mean_size": null}, "LDA against r²SCAN+rVV10": {"on_each_member's_sign": {"agree": 2, "disagree": 0}, "on_each_pair's_order": {"agree": 0, "disagree": 0, "too_close_to_tell": 1}, "mean_difference": 0.017, "mean_absolute_difference_as_percent_of_the_mean_size": 40.5, "mean_absolute_difference_in_changes_between_members_as_percent_of_their_mean_size": null}, "HSE06 against r²SCAN+rVV10": {"on_each_member's_sign": {"agree": 2, "disagree": 0}, "on_each_pair's_order": {"agree": 0, "disagree": 0, "too_close_to_tell": 1}, "mean_difference": 0.01, "mean_absolute_difference_as_percent_of_the_mean_size": 23.8, "mean_absolute_difference_in_changes_between_members_as_percent_of_their_mean_size": null}}}, {"quantity": "the highest climb to pass the defect, in the harder direction, less the clean wall's barrier, in eV", "methods_and_checks": ["Plane-wave PAW DFT at 0 K in the DFT code. The structures are r²SCAN+rVV10's, and the other methods are single points on those, scaled to their own lattices. These barriers are for a periodic cell, and none has been checked against a measurement. In AlN eight defects' effects on one changed by 100% of their mean size, on average, in a cell of twice the area."], "members": [{"member": "HfO₂", "note": "Switching carries the defect along, and a wall that leaves it behind wasn't calculated. The LDA's value may leave out a well halfway through the step.", "r²SCAN+rVV10": 0.044, "r²SCAN": 0.039, "PBEsol": 0.054, "LDA": 0.07, "HSE06": 0.05}, {"member": "Hf₀.₅Zr₀.₅O₂ (ordered, in planes that alternate along c)", "note": "Switching carries the defect along, and a wall that leaves it behind wasn't calculated. The LDA's value may leave out a well halfway through the step.", "r²SCAN+rVV10": 0.064, "r²SCAN": 0.066, "PBEsol": 0.072, "LDA": 0.083, "HSE06": 0.077}], "agreement": {"margin": 0.02, "all methods": {"on_each_member's_sign": {"agree": 2, "disagree": 0}, "on_each_pair's_order": {"agree": 0, "disagree": 0, "too_close_to_tell": 1}}, "r²SCAN against r²SCAN+rVV10": {"on_each_member's_sign": {"agree": 2, "disagree": 0}, "on_each_pair's_order": {"agree": 0, "disagree": 0, "too_close_to_tell": 1}, "mean_difference": -0.0015, "mean_absolute_difference_as_percent_of_the_mean_size": 6.5, "mean_absolute_difference_in_changes_between_members_as_percent_of_their_mean_size": 35.0}, "PBEsol against r²SCAN+rVV10": {"on_each_member's_sign": {"agree": 2, "disagree": 0}, "on_each_pair's_order": {"agree": 0, "disagree": 0, "too_close_to_tell": 1}, "mean_difference": 0.009, "mean_absolute_difference_as_percent_of_the_mean_size": 16.7, "mean_absolute_difference_in_changes_between_members_as_percent_of_their_mean_size": 10.0}, "LDA against r²SCAN+rVV10": {"on_each_member's_sign": {"agree": 2, "disagree": 0}, "on_each_pair's_order": {"agree": 0, "disagree": 0, "too_close_to_tell": 1}, "mean_difference": 0.0225, "mean_absolute_difference_as_percent_of_the_mean_size": 41.7, "mean_absolute_difference_in_changes_between_members_as_percent_of_their_mean_size": 35.0}, "HSE06 against r²SCAN+rVV10": {"on_each_member's_sign": {"agree": 2, "disagree": 0}, "on_each_pair's_order": {"agree": 0, "disagree": 0, "too_close_to_tell": 1}, "mean_difference": 0.0095, "mean_absolute_difference_as_percent_of_the_mean_size": 17.6, "mean_absolute_difference_in_changes_between_members_as_percent_of_their_mean_size": 35.0}}}]}